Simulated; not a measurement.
{"material": "I4/mmm Bi₂O₂Se(103) on Cmc2₁ Sr₂Nb₂O₇(010)", "family": "junctions of semiconductors and insulators", "design": {"substrate": "Sr2Nb2O7", "film": "Bi2O2Se", "fit": 1}, "method": "One abrupt interface between two stoichiometric slabs in vacuum, at 0 K, with the film strained to the substrate. Indices are on the axes of each space group's standard setting. Each crystal was relaxed beforehand in r²SCAN+rVV10 in VASP. The learned potential PET-MAD ranked its faces and endings, and with D3 chose the arrangement, and but for magnetic metals and some other magnets set the film's thinning and inner displacements and each slab's far face, which DFT holds as they are. r²SCAN+rVV10 in our DFT code (PAW, 480 eV, dipole correction) relaxed up to 6 Å on each side of the interface, and the same atoms of each slab alone, for up to three pairs of endings. The values are those of the pair with the highest work of separation less the cost of its two cuts, which is the potential's less what the bare slabs gain in DFT. Band edges are those of the unstrained bulk crystals in HSE06, plus any spin–orbit shift, lined up by the atoms' potentials in each slab's middle, and followed to the interface along any field there. The spin–orbit shifts of Bi₂O₂Se are HSE06's own, on that build. They're how far the whole zone's edges move, against the mean potential, when the coupling is turned on. The spin–orbit shifts of Sr₂Nb₂O₇ are from r²SCAN in VASP. For Sr₂Nb₂O₇, VASP's first run ended with a residual of over 0.02 in its density, so the shifts are a second's, which left the kinetic energy's density unmixed.", "check_against_measurements": {"summary": "The valence offsets were compared with published measurements on 103 pairs, whatever face was measured, and the conduction offsets on 40, many of them derived from measured gaps. They were 0.91 and 0.93 eV off (root mean square). Half of the valence offsets were within 0.38 eV, but 19 missed by over 1 eV, and the worst by 3.9 eV. Sorted afterwards, those with a face that is said to be made neutral by a partly filled plane, or with a warning of a field, did no better than predicting no change, and those with a gap of over 6 eV were about 1.2 eV off. The work and the dipole are unchecked. About a fifth of the library was added after this comparison: most of its magnets, ordered alloys and semimetals, every crystal of over 24 atoms, and those with Pr, Nd or a noble gas.", "properties": {"valence offset": {"bar": "missed, with a mean error in a change of 0.92 eV, against a bar of 0.35 and 1.76 for predicting no change", "least_change_taken_as_resolved": "0.95 eV"}, "conduction offset": {"bar": "missed, with a mean error in a change of 0.70 eV, against a bar of 0.35 and 1.42 for predicting no change", "least_change_taken_as_resolved": "0.95 eV"}}}, "known_limit": "Our DFT code often warns that a k-mesh, which is shifted off Γ, lacks the crystal's symmetry. For 107 bulk crystals with that warning, the HSE06 gaps were within 0.1 eV of VASP's. Its effect on the slabs is untested.", "warnings": ["Nothing tests how far the two crystals would react in time, or whether this interface could be grown. Other faces, endings or oxygen contents can give very different values."], "caution": "Some of these results are doubtful; see the notes after them.", "substrate": {"formula": "Sr2Nb2O7", "space_group": "Cmc2_1", "lattice_lengths_A": [3.961, 26.652, 5.713], "face": "(010)", "cells_in_the_ending": 1, "outer_planes_before_relaxing": "SrO, O at 0.4 Å, Nb at 1.4 Å, O at 1.7 Å", "on_the_relaxed_bare_face": "each element's outermost atom lies at a depth of 0.0 Å for O, 0.7 Å for Sr and 1.3 Å for Nb", "hse06_gap_eV": 4.16, "r2scan_rvv10_gap_without_spin_orbit_coupling_eV": 3.18, "spin_orbit_coupling_included": true, "bare_ionisation_energy_eV": 7.71, "bare_electron_affinity_eV": 3.55}, "film": {"formula": "Bi2O2Se", "space_group": "I4/mmm", "lattice_lengths_A": [3.884, 3.884, 12.224], "face": "(103)", "cells_in_the_ending": 1, "outer_planes_before_relaxing": "O, BiSe at 0.6 Å, Bi at 0.9 Å, O at 1.4 Å", "on_the_relaxed_bare_face": "each element's outermost atom lies at a depth of 0.0 Å for O, 0.5 Å for Bi and 0.8 Å for Se", "note": "The lattice lengths are the unstrained crystal's, and the bare levels the strained film's.", "hse06_gap_eV": 0.86, "r2scan_rvv10_gap_without_spin_orbit_coupling_eV": 0.85, "spin_orbit_coupling_included": true, "bare_ionisation_energy_eV": 5.45, "bare_electron_affinity_eV": 4.59}, "fit": "2 cells of Bi₂O₂Se(103) on 3 of Sr₂Nb₂O₇(010), with [010] along [100], in 67.9 Å² and 212 atoms; the film is strained by +2.0% and +1.5% in the plane and −1.5% along its normal", "values": {"valence_offset_eV": 2.44, "conduction_offset_eV": -0.87, "work_of_separation_J_per_m2": 0.58, "shortest_distance_across_A": 2.42, "interface_dipole_eV": 0.17, "alignment": "straddling (type I), with the lower conduction edge in Bi₂O₂Se and the higher valence edge in Bi₂O₂Se"}, "standard_errors": {}, "definitions": {"valence_offset_eV": "The film's valence edge less the substrate's.", "conduction_offset_eV": "The film's conduction edge less the substrate's.", "work_of_separation_J_per_m2": "The energy to part the interface into two relaxed slabs, with the film still strained.", "shortest_distance_across_A": "The shortest distance between an atom of the substrate and one of the film.", "interface_dipole_eV": "How far joining raises the film's levels against the substrate's, from where a common vacuum level puts them."}, "search": ["the learned potential PET-MAD, with D3's dispersion, relaxed 32 placings, and has a work of separation of 0.59 J/m² for this one", "Sr₂Nb₂O₇ ends, before relaxing and in one cell of its face, in SrO, O at 0.4 Å, Nb at 1.4 Å, O at 1.7 Å", "Bi₂O₂Se ends, before relaxing and in one cell of its face, in O, BiSe at 0.6 Å, Bi at 0.9 Å, O at 1.4 Å"], "other_endings": [], "bonding": "shortest distance across 2.42 Å (Bi–O, the film's atom first); contacts within 1.17 times their covalent radii and 0.7 Å of both atoms' shortest: Bi–O 1.5 per nm² at 2.42 Å, O–Sr 2.9 per nm² at 2.55–2.86 Å, Se–Sr 1.5 per nm² at 3.17 Å", "structure": {"cell_A": [[3.961, 0.0, 0.0], [0.0, 17.14, 0.0], [0.0, 0.0, 60.48]], "symbols": "O Sr O Nb O O O Nb Sr O O O O Sr Nb O O O Nb O Sr O O Sr O Nb O O O Nb Sr O O O O Sr Nb O O O Nb O Sr O O Sr O Nb O O O Nb Sr O O O O Sr Nb O O O Nb O Sr O O Sr O Nb O O O Nb Sr O O O O Sr Nb O O O Nb O Sr O O Sr O Nb O O O Nb Sr O O O O Sr Nb O O O Nb O Sr O O Sr O Nb O O O Nb Sr O O O O Sr Nb O O O Nb O Sr O O Bi Se Bi O O Bi Se Bi O O Bi Se Bi O O Bi Se Bi O O Bi Se Bi O O Bi Se Bi O O Bi Se Bi O O Bi Se Bi O O Bi Se Bi O O Bi Se Bi O O Bi Se Bi O O Bi Se Bi O O Bi Se Bi O O Bi Se Bi O O Bi Se Bi O O Bi Se Bi O", "substrate_atoms": 132, "positions_from_the_learned_potential_A": [[0.0, 1.04, 6.62], [1.98, 2.41, 7.3], [0.0, 3.89, 6.99], [0.0, 5.46, 7.89], [1.98, 17.09, 8.27], [0.0, 1.75, 9.3], [0.0, 4.61, 9.84], [0.01, 2.88, 10.75], [1.99, 0.02, 10.9], [1.98, 2.99, 10.99], [0.0, 1.42, 12.09], [0.0, 4.28, 12.51], [1.98, 0.14, 13.6], [1.98, 2.87, 13.68], [0.0, 0.01, 13.85], [0.0, 1.74, 14.77], [0.0, 4.56, 15.27], [1.98, 2.88, 16.33], [0.0, 2.69, 16.63], [0.0, 1.18, 17.64], [1.98, 5.35, 17.8], [3.96, 3.9, 18.04], [1.98, 1.04, 19.88], [0.0, 2.5, 20.13], [1.98, 4.04, 20.29], [1.98, 5.55, 21.3], [0.0, 0.03, 21.6], [1.98, 1.7, 22.65], [1.98, 4.6, 23.15], [1.98, 2.86, 24.07], [3.96, 0.02, 24.25], [0.0, 3.0, 24.32], [1.98, 1.42, 25.42], [1.98, 4.28, 25.83], [0.0, 0.15, 26.94], [0.02, 2.83, 27.0], [1.99, 17.13, 27.19], [1.99, 1.76, 28.1], [2.01, 4.65, 28.63], [0.05, 2.88, 29.66], [2.07, 2.6, 30.0], [2.17, 1.07, 30.91], [3.92, 5.34, 30.52], [2.0, 3.92, 31.33], [0.0, 6.76, 6.62], [1.98, 8.12, 7.3], [0.0, 9.6, 6.99], [0.0, 11.17, 7.89], [1.98, 5.67, 8.27], [0.0, 7.46, 9.3], [0.0, 10.32, 9.84], [0.01, 8.59, 10.75], [1.99, 5.73, 10.9], [1.98, 8.71, 10.99], [0.0, 7.14, 12.09], [0.0, 9.99, 12.51], [1.98, 5.86, 13.6], [1.98, 8.59, 13.68], [0.0, 5.72, 13.85], [0.0, 7.45, 14.77], [0.0, 10.27, 15.27], [1.98, 8.6, 16.33], [0.0, 8.4, 16.63], [0.0, 6.89, 17.64], [1.98, 11.07, 17.8], [3.96, 9.61, 18.04], [1.98, 6.76, 19.88], [0.0, 8.21, 20.13], [1.98, 9.75, 20.29], [1.98, 11.26, 21.3], [0.0, 5.74, 21.6], [1.98, 7.41, 22.65], [1.98, 10.31, 23.15], [1.98, 8.58, 24.07], [3.96, 5.73, 24.25], [0.0, 8.71, 24.32], [1.98, 7.14, 25.42], [1.98, 9.99, 25.83], [3.96, 5.87, 26.94], [3.93, 8.61, 26.97], [1.99, 5.73, 27.14], [1.93, 7.49, 28.06], [1.95, 10.34, 28.65], [3.89, 8.57, 29.63], [1.94, 8.36, 29.95], [1.92, 6.79, 30.81], [3.89, 11.08, 30.54], [1.81, 9.6, 31.35], [0.0, 12.47, 6.62], [1.98, 13.83, 7.3], [0.0, 15.32, 6.99], [0.0, 16.88, 7.89], [1.98, 11.38, 8.27], [0.0, 13.18, 9.3], [0.0, 16.03, 9.84], [0.01, 14.3, 10.75], [1.99, 11.45, 10.9], [1.98, 14.42, 10.99], [0.0, 12.85, 12.09], [0.0, 15.71, 12.51], [1.98, 11.57, 13.6], [1.98, 14.3, 13.68], [0.0, 11.43, 13.85], [0.0, 13.17, 14.77], [0.0, 15.98, 15.27], [1.98, 14.31, 16.33], [0.0, 14.12, 16.63], [0.0, 12.61, 17.64], [1.98, 16.78, 17.8], [3.96, 15.33, 18.04], [1.98, 12.47, 19.88], [0.0, 13.92, 20.13], [1.98, 15.46, 20.29], [1.98, 16.97, 21.3], [0.0, 11.45, 21.6], [1.98, 13.13, 22.65], [1.98, 16.02, 23.15], [1.98, 14.29, 24.07], [3.96, 11.44, 24.25], [0.0, 14.42, 24.32], [1.98, 12.85, 25.42], [1.98, 15.71, 25.83], [0.0, 11.54, 26.94], [0.02, 14.34, 27.05], [1.97, 11.46, 27.16], [2.02, 13.15, 28.1], [1.98, 15.9, 28.53], [0.05, 14.15, 29.68], [2.0, 14.12, 30.02], [1.96, 12.58, 31.02], [0.21, 16.83, 31.51], [2.16, 15.42, 31.26], [3.03, 5.1, 53.86], [3.03, 2.93, 53.34], [1.16, 0.33, 53.07], [0.81, 5.98, 53.01], [1.07, 3.78, 52.56], [3.1, 2.54, 51.17], [3.09, 0.27, 50.82], [3.26, 6.06, 50.54], [1.09, 3.36, 50.2], [1.14, 1.19, 49.77], [3.14, 16.92, 48.41], [1.16, 6.11, 47.92], [3.13, 3.36, 47.73], [1.16, 0.68, 47.54], [1.16, 15.56, 47.06], [1.16, 5.63, 45.64], [1.16, 3.39, 45.15], [3.13, 0.64, 44.97], [3.14, 6.53, 44.78], [3.14, 4.26, 44.29], [1.16, 2.91, 42.88], [1.16, 0.67, 42.38], [1.15, 6.49, 42.2], [3.14, 3.81, 42.01], [3.14, 1.54, 41.52], [1.16, 0.19, 40.11], [3.14, 6.52, 39.61], [1.15, 3.77, 39.43], [3.14, 1.09, 39.24], [3.14, 15.96, 38.75], [3.08, 6.06, 37.35], [2.95, 3.93, 36.95], [1.08, 1.09, 36.76], [3.36, 15.39, 36.47], [1.0, 4.66, 35.96], [2.87, 3.28, 34.63], [2.55, 1.05, 34.44], [1.2, 15.4, 34.14], [0.95, 4.04, 33.77], [0.84, 1.81, 33.4], [1.05, 13.67, 53.86], [1.05, 11.5, 53.34], [3.14, 8.9, 53.07], [2.79, 14.55, 53.01], [3.05, 12.35, 52.56], [1.12, 11.11, 51.17], [1.11, 8.84, 50.82], [1.28, 14.63, 50.54], [3.07, 11.93, 50.2], [3.12, 9.76, 49.77], [1.16, 8.35, 48.41], [3.14, 14.68, 47.92], [1.15, 11.93, 47.73], [3.14, 9.25, 47.54], [3.14, 6.99, 47.06], [3.14, 14.2, 45.64], [3.14, 11.96, 45.15], [1.15, 9.21, 44.97], [1.16, 15.1, 44.78], [1.16, 12.83, 44.29], [3.14, 11.48, 42.88], [3.14, 9.24, 42.38], [3.13, 15.06, 42.2], [1.16, 12.38, 42.01], [1.16, 10.11, 41.52], [3.14, 8.76, 40.11], [1.16, 15.09, 39.61], [3.13, 12.34, 39.43], [1.16, 9.66, 39.24], [1.16, 7.39, 38.75], [1.24, 14.51, 37.4], [1.41, 12.22, 36.84], [3.21, 9.71, 36.53], [0.9, 6.99, 36.23], [3.32, 13.17, 35.95], [1.45, 11.96, 34.48], [1.73, 9.75, 33.7], [3.12, 6.81, 33.93], [3.4, 12.89, 33.76], [3.56, 10.74, 33.06]], "relaxed_positions_A": [[0.0, 1.04, 6.62], [1.98, 2.41, 7.3], [0.0, 3.89, 6.99], [0.0, 5.46, 7.89], [1.98, 17.09, 8.27], [0.0, 1.75, 9.3], [0.0, 4.61, 9.84], [0.01, 2.88, 10.75], [1.99, 0.02, 10.9], [1.98, 2.99, 10.99], [0.0, 1.42, 12.09], [0.0, 4.28, 12.51], [1.98, 0.14, 13.6], [1.98, 2.87, 13.68], [0.0, 0.01, 13.85], [0.0, 1.74, 14.77], [0.0, 4.56, 15.27], [1.98, 2.88, 16.33], [0.0, 2.69, 16.63], [0.0, 1.18, 17.64], [1.98, 5.35, 17.8], [3.96, 3.9, 18.04], [1.98, 1.04, 19.88], [0.0, 2.5, 20.13], [1.98, 4.04, 20.29], [1.98, 5.55, 21.3], [0.0, 0.03, 21.6], [1.98, 1.7, 22.65], [1.98, 4.6, 23.15], [1.98, 2.86, 24.07], [3.96, 0.02, 24.25], [0.0, 3.0, 24.32], [1.98, 1.42, 25.42], [1.98, 4.28, 25.83], [0.0, 0.15, 26.93], [0.01, 2.84, 27.01], [1.99, 17.13, 27.19], [1.99, 1.74, 28.12], [2.02, 4.63, 28.62], [0.05, 2.9, 29.66], [2.08, 2.63, 30.02], [2.18, 1.09, 30.94], [3.92, 5.37, 30.54], [2.0, 3.94, 31.34], [0.0, 6.76, 6.62], [1.98, 8.12, 7.3], [0.0, 9.6, 6.99], [0.0, 11.17, 7.89], [1.98, 5.67, 8.27], [0.0, 7.46, 9.3], [0.0, 10.32, 9.84], [0.01, 8.59, 10.75], [1.99, 5.73, 10.9], [1.98, 8.71, 10.99], [0.0, 7.14, 12.09], [0.0, 9.99, 12.51], [1.98, 5.86, 13.6], [1.98, 8.59, 13.68], [0.0, 5.72, 13.85], [0.0, 7.45, 14.77], [0.0, 10.27, 15.27], [1.98, 8.6, 16.33], [0.0, 8.4, 16.63], [0.0, 6.89, 17.64], [1.98, 11.07, 17.8], [3.96, 9.61, 18.04], [1.98, 6.76, 19.88], [0.0, 8.21, 20.13], [1.98, 9.75, 20.29], [1.98, 11.26, 21.3], [0.0, 5.74, 21.6], [1.98, 7.41, 22.65], [1.98, 10.31, 23.15], [1.98, 8.58, 24.07], [3.96, 5.73, 24.25], [0.0, 8.71, 24.32], [1.98, 7.14, 25.42], [1.98, 9.99, 25.83], [3.96, 5.86, 26.94], [3.93, 8.61, 26.99], [1.98, 5.74, 27.15], [1.94, 7.48, 28.07], [1.95, 10.32, 28.64], [3.89, 8.58, 29.62], [1.93, 8.38, 29.97], [1.92, 6.8, 30.8], [3.88, 11.1, 30.58], [1.81, 9.62, 31.36], [0.0, 12.47, 6.62], [1.98, 13.83, 7.3], [0.0, 15.32, 6.99], [0.0, 16.88, 7.89], [1.98, 11.38, 8.27], [0.0, 13.18, 9.3], [0.0, 16.03, 9.84], [0.01, 14.3, 10.75], [1.99, 11.45, 10.9], [1.98, 14.42, 10.99], [0.0, 12.85, 12.09], [0.0, 15.71, 12.51], [1.98, 11.57, 13.6], [1.98, 14.3, 13.68], [0.0, 11.43, 13.85], [0.0, 13.17, 14.77], [0.0, 15.98, 15.27], [1.98, 14.31, 16.33], [0.0, 14.12, 16.63], [0.0, 12.61, 17.64], [1.98, 16.78, 17.8], [3.96, 15.33, 18.04], [1.98, 12.47, 19.88], [0.0, 13.92, 20.13], [1.98, 15.46, 20.29], [1.98, 16.97, 21.3], [0.0, 11.45, 21.6], [1.98, 13.13, 22.65], [1.98, 16.02, 23.15], [1.98, 14.29, 24.07], [3.96, 11.44, 24.25], [0.0, 14.42, 24.32], [1.98, 12.85, 25.42], [1.98, 15.71, 25.83], [0.0, 11.55, 26.94], [0.02, 14.34, 27.06], [1.97, 11.47, 27.17], [2.02, 13.14, 28.11], [1.97, 15.9, 28.53], [0.05, 14.16, 29.67], [2.01, 14.13, 30.03], [1.95, 12.6, 31.05], [0.22, 16.87, 31.54], [2.16, 15.44, 31.26], [3.02, 5.09, 53.89], [3.02, 2.92, 53.38], [1.15, 0.32, 53.1], [0.8, 5.98, 53.04], [1.07, 3.78, 52.59], [3.09, 2.53, 51.2], [3.09, 0.26, 50.85], [3.25, 6.06, 50.57], [1.08, 3.35, 50.23], [1.13, 1.18, 49.8], [3.13, 16.91, 48.44], [1.15, 6.1, 47.95], [3.13, 3.35, 47.76], [1.15, 0.67, 47.57], [1.15, 15.55, 47.09], [1.15, 5.62, 45.67], [1.15, 3.38, 45.18], [3.13, 0.63, 45.0], [3.13, 6.52, 44.81], [3.13, 4.26, 44.32], [1.15, 2.9, 42.91], [1.15, 0.66, 42.41], [1.15, 6.48, 42.23], [3.13, 3.8, 42.04], [3.13, 1.54, 41.55], [1.15, 0.18, 40.14], [3.13, 6.51, 39.64], [1.15, 3.76, 39.46], [3.13, 1.08, 39.27], [3.13, 15.95, 38.78], [3.06, 6.04, 37.38], [2.94, 3.91, 36.97], [1.09, 1.07, 36.76], [3.36, 15.4, 36.49], [1.0, 4.64, 36.0], [2.87, 3.28, 34.65], [2.56, 1.08, 34.42], [1.22, 15.4, 34.17], [0.97, 4.07, 33.8], [0.84, 1.82, 33.39], [1.04, 13.66, 53.89], [1.04, 11.49, 53.38], [3.13, 8.89, 53.1], [2.78, 14.55, 53.04], [3.05, 12.35, 52.59], [1.11, 11.1, 51.2], [1.11, 8.83, 50.85], [1.27, 14.63, 50.57], [3.06, 11.92, 50.23], [3.11, 9.75, 49.8], [1.15, 8.34, 48.44], [3.13, 14.67, 47.95], [1.15, 11.92, 47.76], [3.13, 9.24, 47.57], [3.13, 6.98, 47.09], [3.13, 14.19, 45.67], [3.13, 11.95, 45.18], [1.15, 9.2, 45.0], [1.15, 15.09, 44.81], [1.15, 12.83, 44.32], [3.13, 11.47, 42.91], [3.13, 9.23, 42.41], [3.13, 15.05, 42.23], [1.15, 12.37, 42.04], [1.15, 10.11, 41.55], [3.13, 8.75, 40.14], [1.15, 15.08, 39.64], [3.13, 12.33, 39.46], [1.15, 9.65, 39.27], [1.15, 7.39, 38.78], [1.24, 14.5, 37.42], [1.41, 12.26, 36.84], [3.18, 9.68, 36.51], [0.9, 6.96, 36.28], [3.31, 13.18, 35.96], [1.44, 11.98, 34.48], [1.72, 9.8, 33.77], [3.04, 6.73, 33.99], [3.37, 12.93, 33.76], [3.54, 10.76, 33.08]], "largest_force_eV_per_A": 0.027}, "notes_on_the_results": {"warnings": ["The comparison with measurements had no search of the whole zone, and took every spin–orbit shift from r²SCAN, so it doesn't test how the edges of Sr₂Nb₂O₇ and Bi₂O₂Se are found here."]}, "run_times": ["structure search with the learned potential PET-MAD and D3 (212 atoms): 654 s on 16 vCPUs (AMD EPYC).", "r²SCAN+rVV10 potentials and edges of a bulk crystal in our DFT code, 2 runs (5 to 22 atoms): 5 to 8 s each on 16 vCPUs (AMD EPYC).", "HSE06 band edges of a bulk crystal in our DFT code (22 atoms): 18 s on 60 vCPUs (AMD EPYC).", "HSE06 band edges of a bulk crystal in our DFT code (5 atoms): 6 s on 16 vCPUs (AMD EPYC).", "r²SCAN+rVV10 relaxation of a slab in our DFT code, 3 runs (80 to 212 atoms): 95 to 826 s each on 16 vCPUs (AMD EPYC).", "r²SCAN+rVV10 single point of a slab in our DFT code (212 atoms): 291 s on 60 vCPUs (Intel Xeon).", "r²SCAN+rVV10 single point of a slab in our DFT code, 2 runs (80 to 132 atoms): 94 to 107 s each on 16 vCPUs (Intel Xeon).", "HSE06 band edges of Sr₂Nb₂O₇, at listed points and over the zone, in our DFT code (22 atoms): 27 s on 16 vCPUs (AMD EPYC).", "HSE06 band edges of Bi₂O₂Se, at listed points and over the zone, in our DFT code (5 atoms): 14 s on 16 vCPUs (AMD EPYC).", "HSE06 band edges of Bi₂O₂Se over the zone, without and with spin–orbit coupling, each started from r²SCAN, in our DFT code (5 atoms): 34 s on 16 vCPUs (Intel Xeon)."]}